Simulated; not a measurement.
{"property": "how strain changes a point defect's energies", "host": "zinc-blende BN", "formula": "BN", "defect": "Si on a site of B paired with Si on a site of B", "symbol": "Si_B–Si_B", "method": "Plane-wave PAW DFT, in a supercell of 256 sites with one k-point away from Γ, Gaussian smearing of 0.01 eV and no symmetry, at 0 K and without vibrations, dispersion or spin–orbit coupling. Each charge starts from its own lowest site, structure and spin, which a search of many sites, rebonded shapes and random moves had found in r²SCAN and HSE06, without strain and with an older build. HSE06 relaxed the atoms to 0.005 eV/Å without strain, and to 0.01 at each strain of the series. DD-r²SCAN and r²SCAN each moved the atoms again, without strain. Each method has its own lattice and elastic constants, and its cutoff's middle is 510 eV in HSE06, 570 eV in DD-r²SCAN and 570 eV in r²SCAN. DD-r²SCAN is a dielectric-dependent global hybrid on r²SCAN, whose 22.4% of exact exchange is the inverse of r²SCAN's optical permittivity. G₀W₀ gives only the slope of the host's gap, on r²SCAN's orbitals and lattice and among 6×6×6 k-points. Each relaxed cell was searched for lower electronic states, with an open shell's net spin held. A strained one starts from the unstrained structure and magnetic order, so another form may come lower under strain. Dipoles come from the stress less the perfect supercell's, averaged over the defect's own symmetry. Charged formation energies have Kumagai and Oba's correction, with r²SCAN's static permittivity and its slope in the strain. Their dipoles take the band edge's own slope, in place of the program's estimated offset.", "known_error": "Against measurements, and as a share of their mean size, HSE06 missed the volumes of 12 dopants in Si, Ge, GaAs and diamond by 20% on average, the pressure shifts of 16 levels in Si, Ge, GaAs and InP by 19%, and the traceless dipoles of 6 defects in Si and diamond by 26%, with every clear sign right. Most of those levels' shifts are largely the band's own. No other host was checked, and so no oxide or nitride.", "definitions": "Strain and stress are positive in tension. The conventional cell's a lies along x and its b in the plane of x and y, and tensors are listed as xx, yy, zz, yz, xz and xy. The elastic dipole is minus the formation energy's slope in the strain, with the atoms' chemical potentials fixed. The relaxation volume is that energy's slope in the pressure, where 1 Å³ is 6.24 meV/GPa. It's the crystal's change of volume at a fixed number of sites. An atom's listed neighbours are only its nearest, and may leave out bonds that are over about a tenth longer. A charged defect's values depend on where its electrons go, and have the Fermi level tied to the valence band's top unless they name the conduction band. Where a strain splits either edge, dipoles and slopes take its mean, while the series takes the highest valence state and the lowest conduction one. Under biaxial strain the crystal is a film on the named plane with a free face, and under uniaxial stress a bar along the named direction with free sides, both by linear elasticity. Slopes are for the printed orientation under each equivalent plane or direction. The series takes at each sign the one that lowers the energy most, as if the defect could turn. Each charge is oriented and turned by itself, so the difference of two charges' printed slopes needn't be a level's.", "notes": ["At the charge +2: In the search this pair lay above its separated parts at every Fermi level, so it isn't bound, and would last only while they can't move."], "host_crystal": {"space_group": "F-43m", "a_b_c_Å": {"HSE06": [3.596, 3.596, 3.596], "DD-r²SCAN": [3.592, 3.592, 3.592], "r²SCAN": [3.61, 3.61, 3.61]}, "volume_per_atom_Å3": {"HSE06": 5.81, "DD-r²SCAN": 5.79, "r²SCAN": 5.88}, "bulk_modulus_GPa": {"HSE06": 404, "DD-r²SCAN": 411, "r²SCAN": 390}, "elastic_constants_in_HSE06_GPa": {"C11": 841, "C12": 186, "C44": 482}, "band_gap_eV": {"HSE06": 5.8, "DD-r²SCAN": 6.7, "r²SCAN": 5.0}, "gap_under_pressure_meV_per_GPa": {"HSE06": 3.3, "DD-r²SCAN": 3.8, "r²SCAN": 3.3, "G₀W₀": 5.0}, "dipole_to_add_per_unit_charge_for_the_conduction_band_in_HSE06_eV": [1.3, 1.3, 1.3, 0.0, 0.0, 0.0]}, "states": [{"charge": 2, "net_spin_μB": 0, "structure_in_HSE06": {"point_group_within_0.04_Å": "mm2", "in_words": "One Si has 4 N at 1.66 to 1.69 Å, and lies on a site of B, which in the perfect crystal has 4 neighbours at a mean 1.56 Å. A second has the same distances.", "nearest_atoms_Å": ["Si 0.95 -0.95 0.00", "Si -0.95 0.95 0.00", "N -1.89 1.89 0.99", "N 1.89 -1.89 0.99", "N -1.87 -0.07 -0.96", "N 1.87 0.07 -0.96", "N -0.07 -1.87 -0.96", "N 0.07 1.87 -0.96", "N 0.00 0.00 1.04"]}, "Bader_charges_and_volumes_in_HSE06": "Si +3.20 e and 2.7 Å³; Si +3.20 e and 2.7 Å³; the perfect host's B +2.24 e and 1.5 Å³; the perfect host's N -2.24 e and 10.1 Å³", "elastic_dipole_eV": {"HSE06": [35.1, 35.1, 35.4, 0.0, 0.0, 0.2], "DD-r²SCAN": [35.3, 35.3, 35.6, 0.0, 0.0, 0.2], "r²SCAN": [34.5, 34.5, 34.8, 0.0, 0.0, 0.2]}, "relaxation_volume_Å3": {"HSE06": 13.9, "DD-r²SCAN": 13.8, "r²SCAN": 14.2}, "relaxation_volume_with_the_Fermi_level_at_the_conduction_band_Å3": {"HSE06": 15.0, "DD-r²SCAN": 15.0, "r²SCAN": 15.3}, "slopes_of_the_formation_energy": {"meV_per_%_of_biaxial_strain": {"(0 0 1)": {"HSE06": -545, "DD-r²SCAN": -553, "r²SCAN": -543}, "(0 1 0), (1 0 0)": {"HSE06": -550, "DD-r²SCAN": -557, "r²SCAN": -547}}, "meV_per_%_of_strain_under_uniaxial_stress": {"[1 1 0], [1 0 -1], [0 1 1], [0 1 -1], [1 0 1]": {"HSE06": -277, "DD-r²SCAN": -281, "r²SCAN": -275}, "[1 -1 0]": {"HSE06": -273, "DD-r²SCAN": -277, "r²SCAN": -271}}}}, {"charge": 1, "net_spin_μB": 1, "structure_in_HSE06": {"point_group_within_0.04_Å": "mm2", "in_words": "One Si has 4 N at 1.69 to 1.74 Å and 1 Si at 2.38 Å, and lies on a site of B, which in the perfect crystal has 4 neighbours at a mean 1.56 Å. One Si has 4 N at 1.69 to 1.73 Å and 1 Si at 2.38 Å, and lies on a site of B, which in the perfect crystal has 4 neighbours at a mean 1.56 Å. The largest moments, in μB, are 0.20 on Si, 0.20 on Si and 0.10 on N.", "nearest_atoms_Å": ["Si -0.84 -0.84 0.00", "Si 0.84 0.84 0.00", "N 0.08 -1.91 0.93", "N 1.91 -0.08 0.93", "N -1.91 0.08 0.93", "N -0.08 1.91 0.93", "N 0.00 0.00 -1.23", "N -1.84 -1.84 -1.00", "N 1.84 1.84 -1.00"]}, "Bader_charges_and_volumes_in_HSE06": "Si +2.99 e and 3.2 Å³; Si +2.99 e and 3.2 Å³", "elastic_dipole_eV": {"HSE06": [33.5, 33.5, 37.4, 0.0, 0.0, -5.4], "DD-r²SCAN": [33.7, 33.7, 37.7, 0.0, 0.0, -5.6], "r²SCAN": [32.9, 32.9, 36.7, 0.0, 0.0, -5.3]}, "relaxation_volume_Å3": {"HSE06": 13.8, "DD-r²SCAN": 13.7, "r²SCAN": 14.0}, "relaxation_volume_with_the_Fermi_level_at_the_conduction_band_Å3": {"HSE06": 14.3, "DD-r²SCAN": 14.3, "r²SCAN": 14.5}, "slopes_of_the_formation_energy": {"meV_per_%_of_biaxial_strain": {"(0 0 1)": {"HSE06": -505, "DD-r²SCAN": -512, "r²SCAN": -502}, "(0 1 0), (1 0 0)": {"HSE06": -561, "DD-r²SCAN": -569, "r²SCAN": -557}}, "meV_per_%_of_strain_under_uniaxial_stress": {"[1 1 0]": {"HSE06": -202, "DD-r²SCAN": -203, "r²SCAN": -200}, "[1 -1 0]": {"HSE06": -308, "DD-r²SCAN": -313, "r²SCAN": -305}, "[1 0 -1], [0 1 1], [0 1 -1], [1 0 1]": {"HSE06": -283, "DD-r²SCAN": -287, "r²SCAN": -280}}}}, {"charge": 0, "net_spin_μB": 0, "structure_in_HSE06": {"point_group_within_0.04_Å": "mm2", "in_words": "One Si has 4 N at 1.71 to 1.81 Å and 1 Si at 2.17 Å, and lies 0.21 Å from a site of B, which in the perfect crystal has 4 neighbours at a mean 1.56 Å. A second has the same distances. The host's other largest moves are N by 0.37 Å.", "nearest_atoms_Å": ["Si -0.77 -0.77 0.00", "Si 0.77 0.77 0.00", "N 0.08 -1.95 0.90", "N 1.95 -0.08 0.90", "N -1.95 0.08 0.90", "N -0.08 1.95 0.90", "N 0.00 0.00 -1.36", "N -1.82 -1.82 -1.02", "N 1.82 1.82 -1.02"]}, "elastic_dipole_eV": {"HSE06": [34.6, 34.6, 39.9, 0.0, 0.0, -6.3], "DD-r²SCAN": [34.9, 34.9, 40.2, 0.0, 0.0, -6.4], "r²SCAN": [33.9, 33.9, 39.0, 0.0, 0.0, -6.2]}, "relaxation_volume_Å3": {"HSE06": 14.4, "DD-r²SCAN": 14.3, "r²SCAN": 14.6}, "slopes_of_the_formation_energy": {"meV_per_%_of_biaxial_strain": {"(0 0 1)": {"HSE06": -516, "DD-r²SCAN": -526, "r²SCAN": -513}, "(0 1 0), (1 0 0)": {"HSE06": -593, "DD-r²SCAN": -601, "r²SCAN": -585}}, "meV_per_%_of_strain_under_uniaxial_stress": {"[1 1 0]": {"HSE06": -198, "DD-r²SCAN": -202, "r²SCAN": -197}, "[1 -1 0]": {"HSE06": -323, "DD-r²SCAN": -328, "r²SCAN": -320}, "[1 0 -1], [0 1 1], [0 1 -1], [1 0 1]": {"HSE06": -299, "DD-r²SCAN": -303, "r²SCAN": -294}}}}], "levels": [{"transition": "(+2/+1)", "above_the_valence_band_eV": {"HSE06": 4.04, "DD-r²SCAN": 4.46, "r²SCAN": 3.38}, "growth_of_its_distance_from_the_valence_band_meV_per_GPa": {"HSE06": -1, "DD-r²SCAN": -1, "r²SCAN": -1}, "growth_of_its_distance_from_the_conduction_band_meV_per_GPa": {"HSE06": 4, "DD-r²SCAN": 5, "r²SCAN": 5}}, {"transition": "(+1/0)", "above_the_valence_band_eV": {"HSE06": 4.38, "DD-r²SCAN": 4.96, "r²SCAN": 3.82}, "growth_of_its_distance_from_the_valence_band_meV_per_GPa": {"HSE06": 4, "DD-r²SCAN": 4, "r²SCAN": 4}, "growth_of_its_distance_from_the_conduction_band_meV_per_GPa": {"HSE06": -1, "DD-r²SCAN": 0, "r²SCAN": 0}}], "agreement_of_the_methods": "Each of the defect's volumes and slopes has 3 methods. Of the 21 that aren't close to zero, they agree on every sign, and their range is a median 2% of the largest size.", "series_in_HSE06": {"hydrostatic_pressure": {"volume_change_%": [-1.5, 0.0, 1.5], "pressure_GPa": [6.24, 0.0, -5.89], "band_gap_eV": [5.824, 5.805, 5.784], "charge_+2": {"change_in_formation_energy_meV": [535, 0, -519], "the_same_at_the_conduction_band_meV": [574, 0, -560], "mean_distance_from_Si_to_its_4_nearest_N_Å": [1.67, 1.677, 1.683]}, "charge_+1": {"change_in_formation_energy_meV": [530, 0, -514], "the_same_at_the_conduction_band_meV": [549, 0, -534], "mean_distance_from_Si_to_its_4_nearest_N_Å": [1.7, 1.707, 1.715]}, "charge_0": {"change_in_formation_energy_meV": [553, 0, -538], "mean_distance_from_Si_to_its_4_nearest_N_Å": [1.734, 1.743, 1.751]}, "(+2/+1)_above_the_valence_band_eV": [4.036, 4.041, 4.046], "(+1/0)_above_the_valence_band_eV": [4.407, 4.383, 4.358]}, "biaxial_strain_on_(0 0 1)_unless_another_is_named": {"strain_%": [-2.0, -1.0, 0.0, 1.0, 2.0], "stress_GPa": [-20.32, -9.8, 0.0, 9.12, 17.6], "volume_change_per_unit_strain": 1.56, "band_gap_eV": [5.566, 5.687, 5.805, 5.522, 5.257], "rise_of_the_valence_top_beyond_its_mean_slope_meV": [110, 52, 0, 95, 186], "what_spin–orbit_coupling_would_add_to_that_rise_meV": [-1, -1, 0, -8, -7], "charge_+2": {"plane": ["(0 0 1)", "(0 0 1)", null, "(0 1 0)", "(0 1 0)"], "change_in_formation_energy_meV": [1317, 650, 0, -356, -716], "the_same_at_the_conduction_band_meV": [840, 415, 0, -921, -1811], "mean_distance_from_Si_to_its_4_nearest_N_Å": [1.664, 1.67, 1.677, 1.684, 1.691]}, "charge_+1": {"plane": ["(0 0 1)", "(0 0 1)", null, "(0 1 0)", "(0 1 0)"], "change_in_formation_energy_meV": [1131, 560, 0, -461, -917], "the_same_at_the_conduction_band_meV": [892, 442, 0, -743, -1465], "mean_distance_from_Si_to_its_4_nearest_N_Å": [1.694, 1.701, 1.707, 1.716, 1.724]}, "charge_0": {"plane": ["(0 0 1)", "(0 0 1)", null, "(0 1 0)", "(0 1 0)"], "change_in_formation_energy_meV": [1046, 520, 0, -588, -1166], "mean_distance_from_Si_to_its_4_nearest_N_Å": [1.728, 1.735, 1.743, 1.752, 1.762]}, "(+2/+1)_above_the_valence_band_eV": [3.855, 3.951, 4.041, 3.936, 3.84], "(+1/0)_above_the_valence_band_eV": [4.298, 4.343, 4.383, 4.255, 4.134]}, "uniaxial_stress_along_[1 1 0]_unless_another_is_named": {"strain_%": [-1.0, 0.0, 1.0], "stress_GPa": [-9.84, 0.0, 9.25], "volume_change_per_unit_strain": 0.79, "band_gap_eV": [5.718, 5.805, 5.655], "rise_of_the_valence_top_beyond_its_mean_slope_meV": [53, 0, 47], "what_spin–orbit_coupling_would_add_to_that_rise_meV": [-7, 0, -7], "charge_+2": {"direction": ["[1 -1 0]", null, "[1 1 0]"], "change_in_formation_energy_meV": [381, 0, -180], "the_same_at_the_conduction_band_meV": [208, 0, -480], "mean_distance_from_Si_to_its_4_nearest_N_Å": [1.674, 1.677, 1.68]}, "charge_+1": {"direction": ["[1 1 0]", null, "[1 -1 0]"], "change_in_formation_energy_meV": [256, 0, -260], "the_same_at_the_conduction_band_meV": [169, 0, -409], "mean_distance_from_Si_to_its_4_nearest_N_Å": [1.705, 1.707, 1.711]}, "charge_0": {"direction": ["[1 1 0]", null, "[1 -1 0]"], "change_in_formation_energy_meV": [198, 0, -323], "mean_distance_from_Si_to_its_4_nearest_N_Å": [1.74, 1.743, 1.747]}, "(+2/+1)_above_the_valence_band_eV": [3.916, 4.041, 3.962], "(+1/0)_above_the_valence_band_eV": [4.325, 4.383, 4.319]}}, "run_times": ["HSE06 relaxation and search for lower states of the perfect supercell, in the DFT code (256 atoms): 29 s on one H200.", "HSE06 relaxation and search for lower states, in the DFT code, 3 runs (256 atoms): 30 to 36 s each on one H100.", "HSE06 relaxations and searches for lower states under strain of the perfect supercell, in the DFT code (256 atoms): 44 s on one H100.", "HSE06 relaxations and searches for lower states under strain of the perfect supercell, in the DFT code, 4 runs (256 atoms): 42 to 103 s each on one H200.", "HSE06 relaxations and searches for lower states under strain, in the DFT code, 3 runs (256 atoms): 167 to 173 s each on one H100.", "DD-r²SCAN relaxation and search for lower states of the perfect supercell, in the DFT code (256 atoms): 29 s on one H200.", "DD-r²SCAN relaxation and search for lower states, in the DFT code, 3 runs (256 atoms): 33 to 44 s each on one H100.", "r²SCAN relaxation and search for lower states of the perfect supercell, in the DFT code (256 atoms): 100 s on 8 vCPUs (AMD EPYC).", "r²SCAN relaxation and search for lower states, in the DFT code, 3 runs (256 atoms): 189 to 358 s each on 8 vCPUs (AMD EPYC 9755, Intel Xeon 6975P-C)."]}